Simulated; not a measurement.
{"reaction": "Rh(OH)F5 + H2O → Rh(OH)2F4 + HF", "what": "Protolysis in the gas: the OH of H2O takes the place of F on Rh, and that leaves with its H.", "about": "One reaction of two uncharged molecules in the gas. The first is a precursor for atomic layer or chemical vapour deposition, a fragment of one or the product of its earlier exchanges, and the other a co-reactant, etchant, by-product or radical that it may meet. Such reactions run where doses overlap, and are only analogues of those on a surface. The reaction was listed by rule, so the same pair may react faster in another way, and its molecules may never have been made. Each is taken as a monomer, though some, such as BH3 and many of Al's, dimerise. Formulas show which atoms are joined, and no multiple bonds.", "method": {"program": "PySCF 2.15.1, in Gaussian basis sets with density fitting. Elements beyond Kr have scalar-relativistic core potentials, and lighter ones no relativity.", "search": "The learned potential OrbMol-v2 searched each molecule's shapes, conformers and spins. It sought the path from random guesses with the bonds half made, and by drawing the free molecules together, and followed each saddle down on both sides. Isomers of one complex are taken to interconvert freely.", "structures": "The lowest few forms of each molecule and the lowest path's saddles were relaxed in ωB97X-D3(BJ), in def2-TZVP with def2-SVP on C and H. So were that path's intermediates, and the reactants' complex and the deepest one where the potential binds them by over 34 kJ/mol, in one whole spin. That functional also gave the harmonic vibrations (by finite differences), the dipoles, the Mayer bond orders and the Hirshfeld charges, whose free atoms are spherical, spin-restricted Hartree–Fock ones.", "energies": "Single points on those structures in def2-TZVPD, with no counterpoise correction. ωB97M-V is the main method, and each molecule has the spin that is lowest in it. Open shells are unrestricted, and so is a singlet saddle, pair's complex or molecule with a partly filled d shell, where ωB97X-D3(BJ) finds that lower. Those states were tested for stability only in that functional, from which the others start. The d⁰ molecules of Cr, Ru and Os were tested too, unless a doubt says otherwise, but are taken as open shells only where all four functionals prefer that by 8 kJ/mol or more, since exact exchange favours it. Other singlet molecules are restricted and untested. r²SCAN has no exact exchange, and usually puts barriers too low. Spin–orbit coupling is left out, but for the levels of free O, OH and halogen atoms, which are from separate first-order PBE0 runs in our DFT code.", "CCSD(T)": "On restricted Hartree–Fock orbitals with a frozen core, in def2-TZVPP, plus MP2's change on going to def2-QZVPP. It isn't extrapolated to a complete basis. Transition metals' outer s and p shells, and the d shells of Ga to Br and In to I, are correlated in these valence bases with no counterpoise correction, which overbinds their saddles and complexes (by up to 26 kJ/mol, or 39%, in a few tests in MP2).", "thermal_terms": "Ideal gases at 1 bar, of rigid rotors with unscaled harmonic vibrations, each in one conformer. The entropy of modes under about 100 cm⁻¹ is damped by Grimme's formula. All the methods share these terms.", "rates": "Transition-state theory from the free reactants over each saddle, with Eckart's tunnelling. That is in series with their meeting, as hard spheres 5 Å across, and with the products' parting, by detailed balance with such a meeting (or for a single product, with its falling apart at kT/h). They're forward rates, in the limit of high pressure, with any complex in a steady state. An error of 10 kJ/mol changes one eightfold at 300 °C. The shared entropies' error can be tenfold too, and isn't in the spread."}, "known_errors": ["Against measurements on small molecules, ωB97M-V missed three of our five marks. Its reaction enthalpies are off by 7 kJ/mol on average (8%) in 27 cases with no transition metal, which passed, and by 20 (24%) in 14 with one, which missed. Its 16 rates of abstraction are off threefold on average, which passed. Its 12 other rates are off twentyfold, and their changes between like cases by 106%, which missed. The worst are its only two of transition metals: Ti(NMe2)4 with NH3 is ten million times too slow, for no known reason, and Fe(CO)4 with H2, which changes spin, 20,000 times too fast. Its 20 activation energies are off by 7 kJ/mol (42%), which missed. In that order CCSD(T), which lacks that Ti case, is off by 6%, 16%, elevenfold, eightfold and 21%. Four more cases have no calculated rate. Nearly all the rates are of silanes and germanes, and none is of Mo, W, Ru, Rh or Ir, nor of an exchange between centres, a silylation, an addition to an oxo or a transfer of O.", "DFT refines only the potential's lowest saddle for a stage, unless that fails. "], "molecules": {"Rh(OH)F5": {"spin": "quartet", "other_spins_over_it_kJ_mol": {"doublet, as one determinant that mixes spins (⟨S²⟩ is 1.76 in ωB97M-V), so the pure spin's gap can be far from this": {"ωB97M-V": 8.9, "PW6B95-D3(BJ)": 23.7, "PBE0-D3(BJ)": 28.3, "r²SCAN-D4": 51.2}}, "reacting_bonds": ["Rh–F 1.83 Å, order 0.85"], "charges_e": ["Rh +0.95"], "dipole_D": 3.71, "symmetry_number": 1}, "H2O": {"spin": "singlet", "reacting_bonds": ["H–O 0.96 Å, order 1.00"], "dipole_D": 2.05, "symmetry_number": 2}, "Rh(OH)2F4": {"spin": "quartet", "other_spins_over_it_kJ_mol": {"doublet, as one determinant that mixes spins (⟨S²⟩ is 1.76 in ωB97M-V), so the pure spin's gap can be far from this": {"ωB97M-V": 6.3, "PW6B95-D3(BJ)": 18.5, "PBE0-D3(BJ)": 21.0, "r²SCAN-D4": 44.9}}, "reacting_bonds": ["Rh–O 1.88 Å, order 1.00"], "charges_e": ["Rh +0.86"], "dipole_D": 1.73, "symmetry_number": 2}, "HF": {"spin": "singlet", "reacting_bonds": ["H–F 0.93 Å, order 0.97"], "dipole_D": 1.9, "symmetry_number": 1}}, "reaction_enthalpy_at_298_K_kJ_mol": {"ωB97M-V": -61.4, "PW6B95-D3(BJ)": -56.9, "PBE0-D3(BJ)": -53.3, "r²SCAN-D4": -35.2, "CCSD(T)": -55.5, "range": "26.2 kJ/mol, 50% of their mean size", "signs": "agree"}, "of_which_zero_point_kJ_mol": -3.2, "reaction_entropy_at_298_K_J_mol_K": -7.1, "ωB97M-V_reaction_free_energy_at_1_bar_kJ_mol": {"100 °C": -58.8, "200 °C": -58.3, "300 °C": -58.0, "400 °C": -57.8}, "doubts": ["Some of these results are doubtful; see the notes after them."], "notes_on_the_results": {"doubts": ["CCSD(T) is unsure for Rh(OH)2F4, whose T1 diagnostic is 0.052.", "The other search's path has no rate, and may lie lower, so the real rate may be far higher than the one given."]}, "run_times": ["search over shapes, conformers and spins, with the learned potential OrbMol-v2, 4 runs (2 to 9 atoms): 12 to 59 s each on 4 vCPUs (AMD EPYC, Intel Xeon).", "ωB97X-D3(BJ) relaxations and vibrations, and single points in four functionals, in PySCF, 2 runs (8 to 9 atoms): 5,510 to 5,981 s each on 16 vCPUs (AMD EPYC).", "ωB97X-D3(BJ) relaxations and vibrations, and single points in four functionals, in PySCF, 2 runs (2 to 3 atoms): 10 to 18 s each on 4 vCPUs (AMD EPYC).", "search for a reaction's path, with the learned potential OrbMol-v2, 2 runs (11 atoms): 209 to 620 s each on 16 vCPUs (AMD EPYC, Intel Xeon).", "ωB97X-D3(BJ) saddle search and vibrations, and single points in four functionals, in PySCF, 4 runs (11 atoms): 3,354 to 24,339 s each on 8 vCPUs (AMD EPYC, Intel Xeon).", "ωB97X-D3(BJ) relaxation of a complex, its vibrations, and single points in four functionals, in PySCF, 6 runs (11 atoms): 2,158 to 7,556 s each on 8 vCPUs (AMD EPYC, Intel Xeon).", "CCSD(T) in PySCF, with no result as it passed its time limit: 24,004 s on 32 vCPUs (AMD EPYC).", "CCSD(T) in a triple-zeta basis, and MP2 in that and a quadruple-zeta one, in PySCF (11 atoms): 17,354 s on 60 vCPUs (Intel Xeon).", "CCSD(T) in a triple-zeta basis, and MP2 in that and a quadruple-zeta one, in PySCF, 2 runs (9 to 11 atoms): 10,644 to 23,219 s each on 32 vCPUs (AMD EPYC).", "CCSD(T) in a triple-zeta basis, and MP2 in that and a quadruple-zeta one, in PySCF (8 atoms): 6,771 s on 16 vCPUs (AMD EPYC).", "CCSD(T) in a triple-zeta basis, and MP2 in that and a quadruple-zeta one, in PySCF, 2 runs (2 to 3 atoms): 4 to 5 s each on 4 vCPUs (AMD EPYC)."]}